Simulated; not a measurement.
{"series": "Wet etching by HO₂⁻, as an oxidant, with 3 further water molecules: A bond at a corner of a ten-atom cage cut from silicon and capped with H, as on a (111) face", "what_changes": "the centre's groups", "about": "These values are gathered from the members' own records, and the series may have further members that aren't given here. A pair of members is compared in the methods that have both. The methods disagree on it if two put it in opposite orders, each by more than any stated margin, and it's otherwise too close to tell if one is within that margin. Signs are counted likewise. A percentage is null where the mean size is within the margin. Agreement between methods doesn't show that they're right.", "quantities": [{"quantity": "the free-energy barrier at 25 °C, in kJ/mol, as the largest rise from the separate reactants, their complex or an intermediate", "methods_and_checks": ["Each cluster is a free molecule, whose name gives the bond that breaks after a dash, or as atoms 1 and 2 of its SMILES, and one step's rate isn't a film's etch rate. The functionals' values are def2-TZVPD single points by PySCF 2.15.1, in SMD water unless another continuum is named, on B3LYP-D4's structures, which a learned potential proposed, and with B3LYP-D4's vibrations. Any CCSD(T) is Psi4 1.11's DLPNO, with MP2's correction to the basis limit and ωB97M-V's solvation. The separate reactants are the cluster alone, and the etchant with its waters, each at 1 mol/L but for water, which is pure. Every method's barrier is along the path whose top is the lowest found by ωB97M-V, though it may start from a minimum beside that path, and every method's highest free energy is on that same path, which needn't be the lowest by the other methods. These calculations missed their check against measurements. ωB97M-V's barriers are 13 kJ/mol (17%) off on average for molecules in water, and order 49 of 53 clearly different pairs rightly, but its differences are about as far off as the measured ones are large. Against films' etch rates it's 27 kJ/mol (30%) off for Si, Ge and their compounds, and 44 (54%) too low for metals' oxides. It orders only 24 of 35 clear pairs of films rightly, and wrongly makes nitride faster than silica in dilute HF, and Ge slower than Si in H₂O₂.", "In our oxidations by peroxides, ωB97M-V is on average 14 kJ/mol (about 12% of the barrier) above CCSD(T) at 100 highest saddles whose O–O is over 1.7 Å, by up to 49, but on average level with it at 292 shorter ones. So a barrier with a long O–O is probably too high, and its choice between two mechanisms with unlike O–O lengths is unreliable.", "The products' complex is the lowest oxidised form that was found, which may lie further steps beyond the last saddle."], "members": [{"member": "SiH–Si at a corner of a ten-atom cage cut from silicon and capped with H, as on a (111) face", "note": "Oxidation in several steps.", "ωB97M-V": 58.7, "PBE0-D3(BJ)": 53.3, "r²SCAN-D4": 45.7, "LC-ωPBE-D3(BJ)": 87.0, "ωB97M-V in C-PCM": 53.7}, {"member": "Si(OH)–Si at a corner of a ten-atom cage cut from silicon and capped with H, as on a (111) face", "note": "Oxidation in several steps.", "ωB97M-V": 39.6, "PBE0-D3(BJ)": 44.3, "r²SCAN-D4": 41.2, "LC-ωPBE-D3(BJ)": 59.5, "ωB97M-V in C-PCM": 40.1}, {"member": "SiF–Si at a corner of a ten-atom cage cut from silicon and capped with H, as on a (111) face", "note": "Oxidation in several steps.", "ωB97M-V": 52.0, "PBE0-D3(BJ)": 51.7, "r²SCAN-D4": 55.2, "LC-ωPBE-D3(BJ)": 82.7, "ωB97M-V in C-PCM": 56.2}], "agreement": {"margin": 4.0, "all methods": {"on_each_member's_sign": {"agree": 3, "disagree": 0}, "on_each_pair's_order": {"agree": 2, "disagree": 1}}, "PBE0-D3(BJ) against ωB97M-V": {"on_each_member's_sign": {"agree": 3, "disagree": 0}, "on_each_pair's_order": {"agree": 2, "disagree": 0, "too_close_to_tell": 1}, "mean_difference": -0.333, "mean_absolute_difference_as_percent_of_the_mean_size": 6.9, "mean_absolute_difference_in_changes_between_members_as_percent_of_their_mean_size": 52.9}, "r²SCAN-D4 against ωB97M-V": {"on_each_member's_sign": {"agree": 3, "disagree": 0}, "on_each_pair's_order": {"agree": 2, "disagree": 1}, "mean_difference": -2.73, "mean_absolute_difference_as_percent_of_the_mean_size": 11.8, "mean_absolute_difference_in_changes_between_members_as_percent_of_their_mean_size": 84.8}, "LC-ωPBE-D3(BJ) against ωB97M-V": {"on_each_member's_sign": {"agree": 3, "disagree": 0}, "on_each_pair's_order": {"agree": 3, "disagree": 0}, "mean_difference": 26.3, "mean_absolute_difference_as_percent_of_the_mean_size": 52.5, "mean_absolute_difference_in_changes_between_members_as_percent_of_their_mean_size": 56.5}, "ωB97M-V in C-PCM against ωB97M-V": {"on_each_member's_sign": {"agree": 3, "disagree": 0}, "on_each_pair's_order": {"agree": 2, "disagree": 0, "too_close_to_tell": 1}, "mean_difference": -0.1, "mean_absolute_difference_as_percent_of_the_mean_size": 6.5, "mean_absolute_difference_in_changes_between_members_as_percent_of_their_mean_size": 48.2}}}, {"quantity": "the path's highest free energy above the separate reactants at 25 °C, in kJ/mol", "methods_and_checks": ["Each cluster is a free molecule, whose name gives the bond that breaks after a dash, or as atoms 1 and 2 of its SMILES, and one step's rate isn't a film's etch rate. The functionals' values are def2-TZVPD single points by PySCF 2.15.1, in SMD water unless another continuum is named, on B3LYP-D4's structures, which a learned potential proposed, and with B3LYP-D4's vibrations. Any CCSD(T) is Psi4 1.11's DLPNO, with MP2's correction to the basis limit and ωB97M-V's solvation. The separate reactants are the cluster alone, and the etchant with its waters, each at 1 mol/L but for water, which is pure. Every method's barrier is along the path whose top is the lowest found by ωB97M-V, though it may start from a minimum beside that path, and every method's highest free energy is on that same path, which needn't be the lowest by the other methods. These calculations missed their check against measurements. ωB97M-V's barriers are 13 kJ/mol (17%) off on average for molecules in water, and order 49 of 53 clearly different pairs rightly, but its differences are about as far off as the measured ones are large. Against films' etch rates it's 27 kJ/mol (30%) off for Si, Ge and their compounds, and 44 (54%) too low for metals' oxides. It orders only 24 of 35 clear pairs of films rightly, and wrongly makes nitride faster than silica in dilute HF, and Ge slower than Si in H₂O₂.", "In our oxidations by peroxides, ωB97M-V is on average 14 kJ/mol (about 12% of the barrier) above CCSD(T) at 100 highest saddles whose O–O is over 1.7 Å, by up to 49, but on average level with it at 292 shorter ones. So a barrier with a long O–O is probably too high, and its choice between two mechanisms with unlike O–O lengths is unreliable.", "The products' complex is the lowest oxidised form that was found, which may lie further steps beyond the last saddle."], "members": [{"member": "SiH–Si at a corner of a ten-atom cage cut from silicon and capped with H, as on a (111) face", "ωB97M-V": 58.7, "PBE0-D3(BJ)": 53.3, "r²SCAN-D4": 45.7, "LC-ωPBE-D3(BJ)": 87.0, "ωB97M-V in C-PCM": 53.7}, {"member": "Si(OH)–Si at a corner of a ten-atom cage cut from silicon and capped with H, as on a (111) face", "ωB97M-V": 39.6, "PBE0-D3(BJ)": 42.8, "r²SCAN-D4": 35.1, "LC-ωPBE-D3(BJ)": 59.5, "ωB97M-V in C-PCM": 35.2}, {"member": "SiF–Si at a corner of a ten-atom cage cut from silicon and capped with H, as on a (111) face", "ωB97M-V": 49.7, "PBE0-D3(BJ)": 51.7, "r²SCAN-D4": 45.6, "LC-ωPBE-D3(BJ)": 82.7, "ωB97M-V in C-PCM": 47.3}], "agreement": {"margin": 4.0, "all methods": {"on_each_member's_sign": {"agree": 3, "disagree": 0}, "on_each_pair's_order": {"agree": 2, "disagree": 0, "too_close_to_tell": 1}}, "PBE0-D3(BJ) against ωB97M-V": {"on_each_member's_sign": {"agree": 3, "disagree": 0}, "on_each_pair's_order": {"agree": 2, "disagree": 0, "too_close_to_tell": 1}, "mean_difference": -0.0667, "mean_absolute_difference_as_percent_of_the_mean_size": 7.2, "mean_absolute_difference_in_changes_between_members_as_percent_of_their_mean_size": 45.0}, "r²SCAN-D4 against ωB97M-V": {"on_each_member's_sign": {"agree": 3, "disagree": 0}, "on_each_pair's_order": {"agree": 2, "disagree": 0, "too_close_to_tell": 1}, "mean_difference": -7.2, "mean_absolute_difference_as_percent_of_the_mean_size": 14.6, "mean_absolute_difference_in_changes_between_members_as_percent_of_their_mean_size": 46.6}, "LC-ωPBE-D3(BJ) against ωB97M-V": {"on_each_member's_sign": {"agree": 3, "disagree": 0}, "on_each_pair's_order": {"agree": 3, "disagree": 0}, "mean_difference": 27.1, "mean_absolute_difference_as_percent_of_the_mean_size": 54.9, "mean_absolute_difference_in_changes_between_members_as_percent_of_their_mean_size": 68.6}, "ωB97M-V in C-PCM against ωB97M-V": {"on_each_member's_sign": {"agree": 3, "disagree": 0}, "on_each_pair's_order": {"agree": 3, "disagree": 0}, "mean_difference": -3.93, "mean_absolute_difference_as_percent_of_the_mean_size": 8.0, "mean_absolute_difference_in_changes_between_members_as_percent_of_their_mean_size": 13.6}}}]}